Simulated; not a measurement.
{"material": "Pnma Ca₃AsN(100) on R-3m CuRhO₂(10-14)", "family": "junctions of semiconductors and insulators", "design": {"substrate": "CuRhO2", "film": "Ca3AsN", "fit": 1}, "method": "One abrupt interface between two stoichiometric slabs in vacuum, at 0 K, with the film strained to the substrate. Indices are on the axes of each space group's standard setting. Each crystal was relaxed beforehand in r²SCAN+rVV10 in VASP. The learned potential PET-MAD ranked its faces and endings, and with D3 chose the arrangement, and but for magnetic metals and some other magnets set the film's thinning and inner displacements and each slab's far face, which DFT holds as they are. r²SCAN+rVV10 in our DFT code (PAW, 480 eV, dipole correction) relaxed up to 6 Å on each side of the interface, and the same atoms of each slab alone, for up to three pairs of endings. The values are those of the pair with the highest work of separation less the cost of its two cuts, which is the potential's less what the bare slabs gain in DFT. That pair's bare substrate is then looked up in a table, made once beforehand, of the slabs that this library's calculations relaxed for the same cut of that face. The lowest in the same cell and on the same k-mesh is taken, unless one on another mesh, or in a smaller cell that tiles this one, is clearly lower. Any with more paired anions is passed over. The table's slab is run as it stands, in this cell and on this k-mesh, and here it's 0.37 J/m² lower than the search's own. So the work of separation, the substrate's bare levels and the dipole are that slab's. The bare film is the search's own, and may not be its lowest. The field that carries the joined cell's band edges to the interface is still fitted with the search's own slab. Band edges are those of the unstrained bulk crystals in HSE06, plus any spin–orbit shift, lined up by the atoms' potentials in each slab's middle, and followed to the interface along any field there. The spin–orbit shifts of CuRhO₂ and Ca₃AsN are from r²SCAN in VASP.", "check_against_measurements": {"summary": "The valence offsets were compared with published measurements on 103 pairs, whatever face was measured, and the conduction offsets on 40, many of them derived from measured gaps. They were 0.91 and 0.93 eV off (root mean square). Half of the valence offsets were within 0.38 eV, but 19 missed by over 1 eV, and the worst by 3.9 eV. Sorted afterwards, those with a face that is said to be made neutral by a partly filled plane, or with a warning of a field, did no better than predicting no change, and those with a gap of over 6 eV were about 1.2 eV off. The work and the dipole are unchecked. About a fifth of the library was added after this comparison: most of its magnets, ordered alloys and semimetals, every crystal of over 24 atoms, and those with Pr, Nd or a noble gas.", "properties": {"valence offset": {"bar": "missed, with a mean error in a change of 0.92 eV, against a bar of 0.35 and 1.76 for predicting no change", "least_change_taken_as_resolved": "0.95 eV"}, "conduction offset": {"bar": "missed, with a mean error in a change of 0.70 eV, against a bar of 0.35 and 1.42 for predicting no change", "least_change_taken_as_resolved": "0.95 eV"}}}, "known_limit": "Our DFT code often warns that a k-mesh, which is shifted off Γ, lacks the crystal's symmetry. For 107 bulk crystals with that warning, the HSE06 gaps were within 0.1 eV of VASP's. Its effect on the slabs is untested.", "warnings": ["Nothing tests how far the two crystals would react in time, or whether this interface could be grown. Other faces, endings or oxygen contents can give very different values."], "caution": "Some of these results are doubtful; see the notes after them.", "substrate": {"formula": "CuRhO2", "space_group": "R-3m", "lattice_lengths_A": [3.072, 3.072, 17.074], "face": "(10-14)", "cells_in_the_ending": 1, "outer_planes_before_relaxing": "O, CuRh at 1.3 Å, O at 2.3 Å, O at 2.6 Å", "on_the_relaxed_bare_face": "each element's outermost atom lies at a depth of 0.0 Å for O, 0.8 Å for Cu and 1.0 Å for Rh", "hse06_gap_eV": 2.27, "r2scan_rvv10_gap_without_spin_orbit_coupling_eV": 1.0, "spin_orbit_coupling_included": true, "bare_ionisation_energy_eV": 6.86, "bare_electron_affinity_eV": 4.59}, "film": {"formula": "Ca3AsN", "space_group": "Pnma", "lattice_lengths_A": [6.69, 9.496, 6.699], "face": "(100)", "cells_in_the_ending": 1, "outer_planes_before_relaxing": "Ca, Ca at 0.4 Å, Ca₂As₂N₂ at 1.9 Å (the cut goes through a plane of Ca₂, and leaves it partly filled, with Ca)", "on_the_relaxed_bare_face": "each element's outermost atom lies at a depth of 0.0 Å for Ca, 1.1 Å for N and 1.4 Å for As", "note": "The lattice lengths are the unstrained crystal's, and the bare levels the strained film's.", "hse06_gap_eV": 1.63, "r2scan_rvv10_gap_without_spin_orbit_coupling_eV": 1.2, "spin_orbit_coupling_included": true, "bare_ionisation_energy_eV": 2.05, "bare_electron_affinity_eV": 0.42}, "fit": "1 cell of Ca₃AsN(100) on 3 of CuRhO₂(10-14), with [001] along [20-2-1], in 61.8 Å² and 190 atoms; the film is strained by +0.1% and −2.9% in the plane and +0.8% along its normal", "values": {"valence_offset_eV": null, "conduction_offset_eV": null, "work_of_separation_J_per_m2": 1.76, "shortest_distance_across_A": 1.46, "interface_dipole_eV": null, "alignment": null}, "standard_errors": {}, "definitions": {"valence_offset_eV": "The film's valence edge less the substrate's.", "conduction_offset_eV": "The film's conduction edge less the substrate's.", "work_of_separation_J_per_m2": "The energy to part the interface into two relaxed slabs, with the film still strained.", "shortest_distance_across_A": "The shortest distance between an atom of the substrate and one of the film.", "interface_dipole_eV": "How far joining raises the film's levels against the substrate's, from where a common vacuum level puts them."}, "search": ["the learned potential PET-MAD, with D3's dispersion, relaxed 32 placings of 2 pairs of endings, and has a work of separation of 2.02 J/m² for this one, against its own bare slabs", "CuRhO₂ ends, before relaxing and in one cell of its face, in O, CuRh at 1.3 Å, O at 2.3 Å, O at 2.6 Å", "Ca₃AsN ends, before relaxing and in one cell of its face, in Ca, Ca at 0.4 Å, Ca₂As₂N₂ at 1.9 Å (the cut goes through a plane of Ca₂, and leaves it partly filled, with Ca)"], "other_endings": null, "bonding": "shortest distance across 1.46 Å (N–O, the film's atom first); contacts within 1.17 times their covalent radii and 0.7 Å of both atoms' shortest: N–O 1.6 per nm² at 1.46 Å, Ca–O 11.3 per nm² at 2.19–2.50 Å, Ca–Rh 4.9 per nm² at 2.79–3.07 Å, Ca–Cu 3.2 per nm² at 3.04 Å", "structure": {"cell_A": [[0.0, 6.706, 0.0], [-9.216, 0.0, 0.0], [0.0, 0.0, 60.48]], "symbols": "O Cu Rh O O Cu Rh O O Cu Rh O O Cu Rh O O Cu Rh O O Cu Rh O O Cu Rh O O Cu Rh O O Cu Rh O O Cu Rh O O Cu Rh O O Cu Rh O O Cu Rh O O Cu Rh O O Cu Rh O O Cu Rh O O Cu Rh O O Cu Rh O O Cu Rh O O Cu Rh O O Cu Rh O O Cu Rh O O Cu Rh O O Cu Rh O O Cu Rh O O Cu Rh O O Cu Rh O O Cu Rh O O Cu Rh O O Cu Rh O Ca Ca As Ca N N Ca As Ca Ca Ca Ca As Ca N N Ca As Ca Ca Ca Ca As Ca N N Ca As Ca Ca Ca Ca As Ca N N Ca As Ca Ca Ca Ca As Ca N N Ca As Ca Ca Ca Ca As Ca N N Ca As Ca Ca Ca Ca As Ca N N Ca As Ca Ca", "substrate_atoms": 120, "positions_from_the_learned_potential_A": [[-6.15, 3.31, 7.15], [-4.61, 1.1, 8.83], [-4.61, 3.41, 8.24], [-4.61, 6.05, 9.26], [-3.08, 3.78, 9.57], [-6.15, 2.24, 10.58], [-6.14, 5.55, 10.44], [-6.14, 0.63, 11.47], [-4.61, 5.11, 11.77], [-4.61, 3.56, 12.73], [-4.61, 0.21, 12.73], [-4.61, 2.01, 13.7], [-3.07, 6.52, 14.02], [-6.14, 4.97, 14.99], [-6.14, 1.62, 14.99], [-6.14, 3.42, 15.96], [-4.61, 1.22, 16.28], [-4.61, 6.38, 17.25], [-4.61, 3.02, 17.25], [-4.61, 4.83, 18.21], [-3.07, 2.63, 18.54], [-6.14, 1.08, 19.5], [-6.14, 4.43, 19.5], [-6.14, 6.23, 20.47], [-4.61, 4.04, 20.79], [-4.61, 2.48, 21.76], [-4.61, 5.84, 21.76], [-4.61, 0.93, 22.73], [-3.07, 5.44, 23.05], [-6.15, 3.9, 24.05], [-6.14, 0.55, 24.01], [-6.15, 2.33, 25.01], [-4.61, 0.15, 25.27], [-4.61, 5.24, 26.08], [-4.62, 1.9, 26.34], [-4.66, 3.73, 27.07], [-3.07, 1.46, 27.6], [-6.13, 6.29, 27.97], [-6.15, 3.96, 28.4], [-4.58, 3.91, 29.57], [-3.08, 3.31, 7.15], [-1.54, 1.1, 8.83], [-1.54, 3.41, 8.24], [-1.54, 6.05, 9.26], [-0.0, 3.78, 9.57], [-3.08, 2.24, 10.58], [-3.07, 5.55, 10.44], [-3.07, 0.63, 11.47], [-1.54, 5.11, 11.77], [-1.54, 3.56, 12.73], [-1.54, 0.21, 12.73], [-1.54, 2.01, 13.7], [-0.0, 6.52, 14.02], [-3.07, 4.97, 14.99], [-3.07, 1.62, 14.99], [-3.07, 3.42, 15.96], [-1.54, 1.22, 16.28], [-1.54, 6.38, 17.25], [-1.54, 3.02, 17.25], [-1.54, 4.83, 18.21], [-0.0, 2.63, 18.54], [-3.07, 1.08, 19.5], [-3.07, 4.43, 19.5], [-3.07, 6.23, 20.47], [-1.54, 4.04, 20.79], [-1.54, 2.48, 21.76], [-1.54, 5.84, 21.76], [-1.54, 0.93, 22.73], [-0.0, 5.44, 23.05], [-3.07, 3.91, 24.07], [-3.07, 0.56, 24.01], [-3.07, 2.34, 25.04], [-1.54, 0.15, 25.27], [-1.54, 5.23, 26.07], [-1.53, 1.9, 26.34], [-1.51, 3.73, 27.06], [-9.17, 1.4, 27.63], [-3.07, 6.38, 27.94], [-3.08, 4.06, 28.27], [-1.58, 3.93, 29.55], [-0.0, 3.31, 7.15], [-7.68, 1.1, 8.83], [-7.68, 3.41, 8.24], [-7.68, 6.05, 9.26], [-6.15, 3.78, 9.57], [-0.0, 2.24, 10.58], [-0.0, 5.55, 10.44], [-0.0, 0.63, 11.47], [-7.68, 5.11, 11.77], [-7.68, 3.56, 12.73], [-7.68, 0.21, 12.73], [-7.68, 2.01, 13.7], [-6.14, 6.52, 14.02], [-9.22, 4.97, 14.99], [-9.22, 1.62, 14.99], [-9.22, 3.42, 15.96], [-7.68, 1.22, 16.28], [-7.68, 6.38, 17.25], [-7.68, 3.02, 17.25], [-7.68, 4.83, 18.21], [-6.14, 2.63, 18.54], [-9.22, 1.08, 19.5], [-9.22, 4.43, 19.5], [-9.22, 6.23, 20.47], [-7.68, 4.04, 20.79], [-7.68, 2.48, 21.76], [-7.68, 5.84, 21.76], [-7.68, 0.93, 22.73], [-6.14, 5.44, 23.05], [-0.0, 3.9, 24.05], [-9.22, 0.55, 24.01], [-9.21, 2.33, 25.01], [-7.68, 0.13, 25.27], [-7.68, 5.22, 26.1], [-7.68, 1.89, 26.32], [-7.68, 3.71, 27.1], [-6.18, 1.39, 27.64], [-0.02, 6.3, 27.97], [-0.01, 3.97, 28.38], [-7.7, 3.83, 29.65], [-3.02, 0.31, 53.33], [-7.61, 2.51, 53.27], [-0.77, 1.47, 51.88], [-5.35, 4.87, 52.21], [-7.65, 4.44, 52.16], [-3.04, 5.09, 52.22], [-0.78, 4.56, 52.22], [-5.35, 1.36, 51.86], [-7.79, 6.51, 50.66], [-2.89, 6.37, 50.32], [-7.52, 3.2, 50.18], [-3.16, 3.05, 50.49], [-0.73, 4.71, 48.81], [-5.35, 1.14, 48.76], [-7.65, 1.33, 48.72], [-3.05, 1.38, 48.71], [-0.74, 1.64, 48.72], [-5.3, 4.71, 48.69], [-7.83, 6.24, 47.23], [-2.86, 6.24, 47.24], [-7.47, 2.89, 46.9], [-3.22, 2.88, 46.9], [-0.73, 1.38, 45.47], [-5.34, 5.0, 45.42], [-7.65, 4.73, 45.38], [-3.04, 4.73, 45.38], [-0.73, 4.45, 45.34], [-5.34, 1.37, 45.3], [-7.82, 6.57, 43.86], [-2.86, 6.58, 43.87], [-7.46, 3.22, 43.53], [-3.22, 3.22, 43.53], [-0.74, 4.73, 42.09], [-5.34, 1.1, 42.04], [-7.65, 1.38, 42.01], [-3.04, 1.37, 42.01], [-0.73, 1.65, 41.97], [-5.34, 4.73, 41.92], [-7.83, 6.24, 40.49], [-2.86, 6.24, 40.49], [-7.47, 2.89, 40.16], [-3.22, 2.88, 40.15], [-0.73, 1.38, 38.72], [-5.34, 5.0, 38.67], [-7.65, 4.73, 38.64], [-3.04, 4.73, 38.64], [-0.73, 4.45, 38.6], [-5.34, 1.37, 38.55], [-7.82, 6.57, 37.12], [-2.86, 6.58, 37.12], [-7.46, 3.22, 36.78], [-3.22, 3.22, 36.78], [-0.74, 4.78, 35.47], [-5.34, 1.1, 35.26], [-7.64, 1.42, 35.32], [-3.03, 1.4, 35.34], [-0.73, 1.58, 35.2], [-5.35, 4.79, 35.39], [-7.72, 6.42, 33.57], [-2.93, 6.42, 33.47], [-7.52, 3.03, 33.39], [-3.19, 3.13, 33.67], [-0.67, 1.39, 32.14], [-5.31, 5.04, 31.33], [-7.62, 4.85, 32.0], [-3.03, 4.6, 32.06], [-0.71, 4.87, 31.36], [-5.37, 1.33, 32.14], [-7.67, 1.6, 29.89], [-3.06, 2.51, 30.56]], "relaxed_positions_A": [[-6.15, 3.31, 7.15], [-4.61, 1.1, 8.83], [-4.61, 3.41, 8.24], [-4.61, 6.05, 9.26], [-3.08, 3.78, 9.57], [-6.15, 2.24, 10.58], [-6.14, 5.55, 10.44], [-6.14, 0.63, 11.47], [-4.61, 5.11, 11.77], [-4.61, 3.56, 12.73], [-4.61, 0.21, 12.73], [-4.61, 2.01, 13.7], [-3.07, 6.52, 14.02], [-6.14, 4.97, 14.99], [-6.14, 1.62, 14.99], [-6.14, 3.42, 15.96], [-4.61, 1.22, 16.28], [-4.61, 6.38, 17.25], [-4.61, 3.02, 17.25], [-4.61, 4.83, 18.21], [-3.07, 2.63, 18.54], [-6.14, 1.08, 19.5], [-6.14, 4.43, 19.5], [-6.14, 6.23, 20.47], [-4.61, 4.04, 20.79], [-4.61, 2.48, 21.76], [-4.61, 5.84, 21.76], [-4.61, 0.93, 22.73], [-3.07, 5.44, 23.05], [-6.13, 3.91, 24.06], [-6.14, 0.55, 24.02], [-6.14, 2.34, 25.02], [-4.6, 0.14, 25.27], [-4.68, 5.24, 26.08], [-4.63, 1.9, 26.35], [-4.73, 3.72, 27.06], [-3.07, 1.44, 27.66], [-6.07, 6.29, 28.01], [-6.13, 3.96, 28.49], [-4.49, 3.68, 29.53], [-3.08, 3.31, 7.15], [-1.54, 1.1, 8.83], [-1.54, 3.41, 8.24], [-1.54, 6.05, 9.26], [-0.0, 3.78, 9.57], [-3.08, 2.24, 10.58], [-3.07, 5.55, 10.44], [-3.07, 0.63, 11.47], [-1.54, 5.11, 11.77], [-1.54, 3.56, 12.73], [-1.54, 0.21, 12.73], [-1.54, 2.01, 13.7], [0.0, 6.52, 14.02], [-3.07, 4.97, 14.99], [-3.07, 1.62, 14.99], [-3.07, 3.42, 15.96], [-1.54, 1.22, 16.28], [-1.54, 6.38, 17.25], [-1.54, 3.02, 17.25], [-1.54, 4.83, 18.21], [0.0, 2.63, 18.54], [-3.07, 1.08, 19.5], [-3.07, 4.43, 19.5], [-3.07, 6.23, 20.47], [-1.54, 4.04, 20.79], [-1.54, 2.48, 21.76], [-1.54, 5.84, 21.76], [-1.54, 0.93, 22.73], [0.0, 5.44, 23.05], [-3.07, 3.9, 24.07], [-3.07, 0.56, 24.02], [-3.07, 2.34, 25.06], [-1.54, 0.15, 25.27], [-1.47, 5.24, 26.08], [-1.51, 1.9, 26.35], [-1.41, 3.73, 27.06], [-9.17, 1.4, 27.65], [-3.08, 6.34, 27.94], [-3.08, 4.03, 28.22], [-1.65, 3.7, 29.52], [-0.0, 3.31, 7.15], [-7.68, 1.1, 8.83], [-7.68, 3.41, 8.24], [-7.68, 6.05, 9.26], [-6.15, 3.78, 9.57], [-0.0, 2.24, 10.58], [-0.0, 5.55, 10.44], [-0.0, 0.63, 11.47], [-7.68, 5.11, 11.77], [-7.68, 3.56, 12.73], [-7.68, 0.21, 12.73], [-7.68, 2.01, 13.7], [-6.14, 6.52, 14.02], [-9.22, 4.97, 14.99], [-9.22, 1.62, 14.99], [-9.22, 3.42, 15.96], [-7.68, 1.22, 16.28], [-7.68, 6.38, 17.25], [-7.68, 3.02, 17.25], [-7.68, 4.83, 18.21], [-6.14, 2.63, 18.54], [-9.22, 1.08, 19.5], [-9.22, 4.43, 19.5], [-9.22, 6.23, 20.47], [-7.68, 4.04, 20.79], [-7.68, 2.48, 21.76], [-7.68, 5.84, 21.76], [-7.68, 0.93, 22.73], [-6.14, 5.44, 23.05], [-0.01, 3.91, 24.06], [-9.22, 0.55, 24.02], [-9.22, 2.34, 25.02], [-7.68, 0.15, 25.29], [-7.68, 5.26, 26.18], [-7.68, 1.91, 26.34], [-7.68, 3.74, 27.19], [-6.19, 1.39, 27.64], [-0.07, 6.3, 28.01], [-0.01, 3.96, 28.48], [-7.66, 3.99, 29.99], [-3.02, 0.29, 53.05], [-7.62, 2.49, 52.99], [-0.78, 1.44, 51.6], [-5.36, 4.85, 51.92], [-7.65, 4.42, 51.88], [-3.05, 5.07, 51.94], [-0.78, 4.54, 51.94], [-5.35, 1.34, 51.58], [-7.8, 6.48, 50.38], [-2.9, 6.35, 50.03], [-7.52, 3.18, 49.9], [-3.17, 3.02, 50.2], [-0.73, 4.69, 48.52], [-5.35, 1.11, 48.48], [-7.65, 1.31, 48.43], [-3.05, 1.36, 48.42], [-0.74, 1.62, 48.44], [-5.31, 4.69, 48.41], [-7.83, 6.22, 46.95], [-2.86, 6.21, 46.95], [-7.47, 2.86, 46.62], [-3.22, 2.86, 46.61], [-0.74, 1.36, 45.18], [-5.34, 4.98, 45.13], [-7.65, 4.71, 45.1], [-3.04, 4.71, 45.1], [-0.74, 4.43, 45.05], [-5.35, 1.35, 45.01], [-7.83, 6.55, 43.58], [-2.86, 6.55, 43.58], [-7.47, 3.2, 43.24], [-3.22, 3.2, 43.24], [-0.74, 4.7, 41.81], [-5.34, 1.08, 41.75], [-7.65, 1.35, 41.72], [-3.04, 1.35, 41.72], [-0.74, 1.62, 41.69], [-5.35, 4.71, 41.63], [-7.83, 6.22, 40.2], [-2.86, 6.21, 40.21], [-7.47, 2.86, 39.87], [-3.22, 2.86, 39.87], [-0.74, 1.36, 38.44], [-5.34, 4.98, 38.39], [-7.65, 4.71, 38.35], [-3.04, 4.71, 38.35], [-0.74, 4.43, 38.31], [-5.35, 1.35, 38.26], [-7.83, 6.55, 36.83], [-2.86, 6.55, 36.84], [-7.47, 3.2, 36.5], [-3.22, 3.2, 36.49], [-0.71, 4.75, 35.13], [-5.36, 1.11, 34.99], [-7.65, 1.37, 34.98], [-3.04, 1.39, 35.07], [-0.72, 1.54, 34.93], [-5.37, 4.75, 35.02], [-7.7, 6.32, 33.22], [-2.96, 6.36, 33.4], [-7.54, 2.93, 33.11], [-3.17, 3.0, 33.26], [-0.68, 1.29, 31.92], [-5.16, 5.07, 31.09], [-7.63, 4.62, 31.31], [-3.04, 4.75, 31.89], [-0.89, 4.95, 31.15], [-5.38, 1.26, 31.93], [-7.67, 1.58, 29.65], [-3.05, 1.9, 30.03]], "largest_force_eV_per_A": 0.075}, "notes_on_the_results": {"warnings": ["Alone, the slab of CuRhO₂ carries a field, by which its bare levels were moved 0.13 eV.", "Alone, the slab of CuRhO₂ has states deep in its gap, as a face that isn't fully reconstructed does. Its bare levels, the dipole and the work may therefore be far from a real surface's, and so may the line-up where the crystals hardly bond.", "Ca₃AsN's bare levels, and so the dipole, are those of its partly filled plane, and may be far from a real surface's. So may the line-up, where the crystals hardly bond.", "The joined cell has next to no gap in r²SCAN, so the offsets depend on how the states there are filled.", "The joined cell has rearranged, moving an atom of Ca in Ca₃AsN by 1.8 Å, and another search could end elsewhere.", "The crystals have begun to react or mix, and the values include that. These atoms have lost at least half of their shortest bonds to their own crystal, and are bonded to the other: 2 Ca of Ca₃AsN (from N to O).", "Alone, the slab of CuRhO₂ has rearranged, moving an atom of O by 2.4 Å. Its bare levels are that slab's, and the work is measured against it.", "The method joins the film to the table's slab again only where under 0.5 J/m² of work is left, so this joined cell is the search's own, and may not be the lowest. A lower one would have a higher work, and could have another line-up and dipole.", "The comparison with measurements had each search's own bare slabs and joined cell, so it doesn't test a work that is found this way."], "why_null": "Values of valence_offset_eV, conduction_offset_eV, interface_dipole_eV, alignment and other_endings that aren't known to be sound are left out."}, "run_times": ["structure search with the learned potential PET-MAD and D3 (190 atoms): 511 s on 16 vCPUs (AMD EPYC).", "r²SCAN+rVV10 potentials and edges of a bulk crystal in our DFT code, 2 runs (4 to 20 atoms): 7 s each on 16 vCPUs (AMD EPYC).", "HSE06 band edges of a bulk crystal in our DFT code (4 atoms): 7 s on 16 vCPUs (AMD EPYC).", "HSE06 band edges of a bulk crystal in our DFT code (20 atoms): 8 s on 60 vCPUs (AMD EPYC).", "r²SCAN+rVV10 relaxation of a slab in our DFT code, 5 runs (70 to 190 atoms): 124 to 4,141 s each on 16 vCPUs (Intel Xeon).", "r²SCAN+rVV10 single point of a slab in our DFT code, 5 runs (70 to 190 atoms): 69 to 896 s each on 16 vCPUs (Intel Xeon).", "r²SCAN+rVV10 single point of the table's slab in our DFT code (120 atoms): 155 s on 16 vCPUs (Intel Xeon).", "HSE06 band edges of CuRhO₂, at listed points and over the zone, in our DFT code (4 atoms): 11 s on 16 vCPUs (AMD EPYC).", "HSE06 band edges of Ca₃AsN, at listed points and over the zone, in our DFT code (20 atoms): 17 s on 16 vCPUs (AMD EPYC)."]}